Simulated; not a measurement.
{"property": "wetting of a surface by a metal: the energies of its first pseudomorphic layers", "metal": "Ti", "substrate": "monolayer WSe₂", "series": ["Whole layers on monolayer WSe₂, by the metal", "Whole layers of Ti, by the substrate"], "slab": "It's one free-standing layer. Its cell has 3 atoms.", "method": "Plane-wave PAW DFT, with a dipole correction, a 15×15 k-mesh and 0.15 eV of Gaussian smearing, from which the energies are extrapolated to none. r²SCAN+rVV10 (cutoff 450 eV) chose the structures. PBEsol (420 eV) and rev-vdW-DF2 (420 eV) relaxed those again wherever they give a value, with no wider search. Each of these has its own lattice constant. In the DFT code each final energy had a search for lower electronic states with collinear spins, which doesn't try every magnetic order. There is no spin–orbit, zero-point or thermal term, and no vibrations were calculated. The free atom is in each method's lowest state, which needn't be the real atom's.", "search": "Each layer has one atom in the face's smallest cell. It was relaxed from several symmetric places on each of the lowest stacks so far. Each method then relaxed the best again from a shifted start with no symmetry, while the other places may be saddles. Structures in which the metal tears the sheet weren't searched for, and can lie lower. The face's smallest cell allows nothing with a longer period, such as a slightly denser or looser layer, a dislocation, a ripple, or an alloy or antiferromagnetic order within a layer, any of which could lie lower. The clean face is unreconstructed too, which favours wetting where the real one reconstructs.", "definitions": "A layer's energy is the best stack's with it less the best without it, for each atom, over the unstrained bulk metal. If the first is negative, a whole layer is lower than large islands on this bare surface, so the metal wets it in equilibrium. If it's positive, this pseudomorphic layer alone doesn't wet.", "known_errors": "This method missed our own mark against measurements. In r²SCAN+rVV10 the first layer's sign gave the observed growth in 29 of 35 pairs, and wrongly said 'wets' in 1 and 'does not wet' in 5, while guessing that metals alone are wetted gets 29. Most of the latter misses are cobalt's. Real growth needn't be in equilibrium, and no nitride or carbide was among those pairs. On twelve of their own faces, metals' layers, which should be zero, were within 0.04 eV of it (about 1% of their cohesive energies). The smallest cell can hold a layer that isn't stable. ", "layers'_energies_over_the_bulk_metal_eV": {"layer 1": {"r²SCAN+rVV10": 1.56, "PBEsol": 1.54, "rev-vdW-DF2": 1.6}, "layer 2": {"r²SCAN+rVV10": -0.07, "PBEsol": -0.03, "rev-vdW-DF2": -0.06}, "layer 3": {"r²SCAN+rVV10": 0.3, "PBEsol": 0.31, "rev-vdW-DF2": 0.33}}, "agreement_on_the_sign": {"layer 1": "all 3 methods agree", "layer 2": "too close to tell, as a value is within 0.04 eV of zero", "layer 3": "all 3 methods agree"}, "first_layer's_change_of_the_surface_energy_J_per_m2": {"r²SCAN+rVV10": 2.65, "PBEsol": 2.67, "rev-vdW-DF2": 2.72}, "first_layer's_binding_against_free_atoms_eV": {"r²SCAN+rVV10": 3.32, "PBEsol": 4.28, "rev-vdW-DF2": 3.78}, "free_atom's_unpaired_electrons": {"r²SCAN+rVV10": 4.0, "PBEsol": 4.0, "rev-vdW-DF2": 3.5}, "bulk_metal_cohesive_energy_eV": {"r²SCAN+rVV10": 4.87, "PBEsol": 5.82, "rev-vdW-DF2": 5.38}, "in_r²SCAN+rVV10": {"surface_cell_ang": [[3.299, 0.0], [1.65, 2.857]], "bulk_metal": "hcp, with a = 2.928 Å and c = 4.625 Å", "principal_strains_of_the_layers_percent": {"against its own hcp (0001)": [12.7, 12.7]}, "clean_slab": {"highest_filled_and_lowest_empty_level_on_the_mesh_from_the_vacuum_eV": [-5.35, -3.64]}, "with 1 layer": {"neighbours_beneath_from_the_first_layer_up": ["3 Se at 2.50 Å, and straight above W at a depth of 3.39 Å"], "top_layer's_other_places_over_this_one_eV": {"1 Se at 2.63 Å, and straight above Se at a depth of 2.63 Å": 0.43}, "bader_charges_from_the_first_layer_up_e": [0.75], "Hirshfeld_moments_from_the_first_layer_up_muB": [1.31], "top_layer's_d_band_centre_within_-10_to_8_eV_of_the_Fermi_level_eV": 0.71, "work_function_eV": 3.63, "atoms_ang": ["Se 1.650 0.952 1.997", "W 0.000 0.000 3.643", "Se 1.650 0.952 5.415", "Ti 4.949 2.858 7.028"]}, "with 2 layers": {"neighbours_beneath_from_the_first_layer_up": ["3 Se at 2.58 Å, and straight above W at a depth of 3.52 Å", "3 Ti at 2.75 Å"], "bader_charges_from_the_first_layer_up_e": [0.43, 0.12], "Hirshfeld_moments_from_the_first_layer_up_muB": [0.17, 1.33], "top_layer's_d_band_centre_within_-10_to_8_eV_of_the_Fermi_level_eV": 1.27, "work_function_eV": 3.75, "atoms_ang": ["Se 1.485 0.857 2.013", "W -0.165 -0.095 3.655", "Se 1.485 0.858 5.435", "Ti 4.785 2.762 7.174", "Ti 8.082 4.666 9.154"]}, "with 3 layers": {"neighbours_beneath_from_the_first_layer_up": ["3 Se at 2.54 Å, and straight above W at a depth of 3.48 Å", "3 Ti at 2.80 Å", "3 Ti at 2.71 Å, and straight above Ti at a depth of 3.98 Å"], "Hirshfeld_moments_from_the_first_layer_up_muB": [0.05, 0.79, 2.06], "top_layer's_d_band_centre_within_-10_to_8_eV_of_the_Fermi_level_eV": 1.32, "work_function_eV": 3.64, "atoms_ang": ["Se 1.484 0.857 2.041", "W -0.165 -0.095 3.680", "Se 1.484 0.857 5.476", "Ti 4.784 2.762 7.161", "Ti 8.084 4.667 9.211", "Ti 9.733 5.619 11.138"]}}, "run_times": ["r²SCAN+rVV10 scan of a sheet's lattice constant in the DFT code (3 atoms): 15 s on 8 vCPUs (AMD EPYC).", "r²SCAN+rVV10 relaxation of a clean slab (3 atoms): 20 s on 16 vCPUs (AMD EPYC).", "r²SCAN+rVV10 relaxation of whole layers, with the search for lower states, in the DFT code, 26 runs (4 to 6 atoms): 80 to 1,755 s each on 8 vCPUs (AMD EPYC, Intel Xeon).", "r²SCAN+rVV10 relaxation of whole layers from a shifted start, with no symmetry, in the DFT code, 3 runs (4 to 6 atoms): 29 to 96 s each on 8 vCPUs (AMD EPYC).", "PBEsol scan of a sheet's lattice constant in the DFT code (3 atoms): 18 s on 8 vCPUs (AMD EPYC).", "PBEsol relaxation of a clean slab (3 atoms): 4 s on 16 vCPUs (AMD EPYC).", "PBEsol relaxation of whole layers, with the search for lower states, in the DFT code, 3 runs (4 to 6 atoms): 37 to 138 s each on 8 vCPUs (AMD EPYC).", "PBEsol relaxation of whole layers from a shifted start, with no symmetry, in the DFT code, 3 runs (4 to 6 atoms): 24 to 61 s each on 8 vCPUs (AMD EPYC).", "rev-vdW-DF2 scan of a sheet's lattice constant in the DFT code (3 atoms): 22 s on 8 vCPUs (AMD EPYC).", "rev-vdW-DF2 relaxation of a clean slab (3 atoms): 6 s on 16 vCPUs (AMD EPYC).", "rev-vdW-DF2 relaxation of whole layers, with the search for lower states, in the DFT code, 3 runs (4 to 6 atoms): 29 to 167 s each on 8 vCPUs (AMD EPYC).", "rev-vdW-DF2 relaxation of whole layers from a shifted start, with no symmetry, in the DFT code, 3 runs (4 to 6 atoms): 22 to 46 s each on 8 vCPUs (AMD EPYC).", "r²SCAN+rVV10 single point of a clean slab, with the search for lower states, in the DFT code (3 atoms): 19 s on 16 vCPUs (AMD EPYC).", "r²SCAN+rVV10 states of a free atom in the DFT code (1 atoms): 146 s on 8 vCPUs (AMD EPYC).", "r²SCAN+rVV10 relaxation of a bulk metal in the DFT code (2 atoms): 12 s on 8 vCPUs (AMD EPYC).", "PBEsol single point of a clean slab, with the search for lower states, in the DFT code (3 atoms): 12 s on 16 vCPUs (AMD EPYC).", "PBEsol states of a free atom in the DFT code (1 atoms): 24 s on 8 vCPUs (AMD EPYC).", "PBEsol relaxation of a bulk metal in the DFT code (2 atoms): 9 s on 8 vCPUs (AMD EPYC).", "rev-vdW-DF2 single point of a clean slab, with the search for lower states, in the DFT code (3 atoms): 13 s on 16 vCPUs (AMD EPYC).", "rev-vdW-DF2 states of a free atom in the DFT code (1 atoms): 72 s on 8 vCPUs (AMD EPYC).", "rev-vdW-DF2 relaxation of a bulk metal in the DFT code (2 atoms): 9 s on 8 vCPUs (AMD EPYC)."]}